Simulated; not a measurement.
{"subject": "Diffusion of Ag's own atoms along the Σ11 (113)[1-10] symmetric tilt boundary of Ag (fcc)", "series": ["Solutes and the host's own atoms diffusing along the Σ11 (113)[1-10] symmetric tilt boundary of Ag (fcc), in which the moving element changes", "Diffusion of the host's own atoms along grain boundaries of Ag (fcc), in which the boundary changes", "Diffusion of the host's own atoms along the Σ11 (113)[1-10] symmetric tilt boundary of metals, in which the host changes"], "method": "Plane-wave PAW r²SCAN, at a cutoff of 420 eV, with no spin–orbit coupling, zero-point energy, tunnelling or entropy. The periodic cell has 110 sites and one defect, 8.7 Å from its images. Its size is fixed, as are the atoms at its second boundary, 13.8 Å away. The perfect crystal's cell has 108 sites, and meshes that are about as dense. A learned potential proposed the defect's forms and the hops between them, some of several atoms at once, within about 4.5 Å of the boundary. An optimiser of ours then relaxed on r²SCAN's forces the forms that might be lowest, and the forms and saddles of the lowest routes, aiming at 0.03 eV/Å, on 6 k-points and with a Gaussian smearing of 0.25 eV. Those runs had no spin. Hops in which atoms pass from site to site in a ring round the cell were left out. Each relaxed hop was traced from end to end, in steps that move no atom by more than about 1 Å, so a short one may have no points but its ends and its top. No frequencies were calculated. Each energy is a single point on 30 k-points, with a search for lower electronic states, extrapolated from a smearing of 0.15 eV. There the program solves a few k-points and interpolates to the rest, and the search's trials take a coarser mesh. The other methods are such single points on r²SCAN's deciding structures, on 30 k-points, scaled to their own volume of Ag: PBEsol (330 eV, lengths × 0.9869) and RPBE (330 eV, lengths × 1.0255). Lengths, charges and moments are r²SCAN's. A route is a chain of hops that carries the defect on without end, at least partly along the named direction, and its migration barrier is its highest point over that defect's lowest form. An activation energy adds the cost of forming that defect, with the host's atoms taken from or given to the perfect crystal.", "known_errors": "In random cases without a gap, a second search, twice as hard and on another potential, changed the easiest direction's value by 0.03 eV on average (2% of the mean value), and by over 0.1 eV in 4 of 32, and the other direction's by 0.02 eV on average (1% of the mean value), and by over 0.1 eV in 3 of 32. In tests, mostly of metals' grain boundaries, a new search in a cell of about twice the area changed the easiest direction's value by 0.15 eV on average (8% of the mean value), and by over 0.1 eV in 7 of 12, and the other direction's by 0.13 eV on average (6% of the mean value), and by over 0.1 eV in 3 of 11. One ordered boundary or interface at 0 K isn't a real one, which is more disordered and has many routes.", "lab_check": "This sort missed its lab check, of activation energies in metals. Differences between guests in one metal were off by 0.41 eV, or 148% of their measured size. Differences between metals' self-diffusion were off by 0.50 eV, or 54% of their measured size. Most guests' measurements are of the triple product, which includes segregation, and were compared with the route's top over the guest in the perfect crystal. The median of three of our higher-energy boundaries stood for a polycrystal. Each was taken in its easiest direction, though a real polycrystal needs the harder ones too.", "clean_boundary": {"method": "r²SCAN", "crystal": "fcc", "sigma": 11, "disorientation_deg": 50.48, "energy_J_m2": 0.181, "excess_volume_A": 0.16, "work_of_separation_J_m2": 1.95, "roomiest_hole_radius_A": 2.21, "roomiest_hole_radius_in_the_bulk_A": 2.05, "repeat_in_coincidence_cells": 1, "found_by": "A search of 4,305 trials on interatomic potentials, ranked by the learned PET-MAD, varied the grains' slide, the boundary's number of atoms and its repeat, at the crystal's composition. r²SCAN relaxed the lowest candidates, and this is the lowest of those that ended soundly, or the simplest that ties with it."}, "doubts": ["Some of these results are doubtful; see the notes after them."], "in_the_perfect_crystal": [{"defect": "the Ag vacancy", "searched": {"PET-MAD": {"starts": 5, "forms": 1, "paths": 1}, "r²SCAN": {"forms": 1, "paths": 1}}, "forms": [{"form": "A", "emptiest_Ag_site_before_it_was_emptied": {"neighbours_A": {"Ag": [2.9, 2.9, 2.9, 2.9, 2.9, 2.9, 2.9, 2.9, 2.9, 2.9, 2.9, 2.9]}, "next_atom_beyond_those_A": 4.11, "Voronoi_volume_A3": 17.3}, "nearest_atom_to_that_site_now_A": 2.86, "over_the_lowest_form_eV": {"r²SCAN": 0.0}}], "formation_energy_eV": {"r²SCAN": 0.84, "PBEsol": 0.99, "RPBE": 0.66}, "main_hops": [{"hop": 1, "between_forms": ["A", "A"], "atoms_that_move_A": [["Ag", 2.83]], "Ag_at_the_top": {"neighbours_A": {"Ag": [2.68, 2.68, 2.68, 2.68, 3.12, 3.12, 3.12, 3.12]}, "next_atom_beyond_those_A": 3.8, "Voronoi_volume_A3": 21.7, "Bader_charge_e": 0.03}, "top_over_its_two_ends_eV": {"r²SCAN": [0.61, 0.61]}, "top_over_the_lowest_form_eV": {"r²SCAN": 0.61}}], "lowest_route_in_any_direction": {"hops_in_a_repeat": 1, "repeat_A": 2.9, "highest_hop": 1, "migration_barrier_eV": {"r²SCAN": 0.61, "PBEsol": 0.72, "RPBE": 0.52}}}, {"defect": "the Ag interstitial", "searched": {"PET-MAD": {"starts": 36, "forms": 2, "paths": 397}, "r²SCAN": {"forms": 1, "paths": 1, "further_tops_looked_at": 5}}, "forms": [{"form": "A", "Ag_atom_farthest_off_a_site": {"neighbours_A": {"Ag": [2.46, 2.57, 2.58, 2.58, 2.58, 2.85, 3.03, 3.04, 3.05, 3.05]}, "next_atom_beyond_those_A": 4.12, "Voronoi_volume_A3": 15.5, "from_the_nearest_Ag_site_A": 1.23, "Bader_charge_e": -0.05}, "host_atoms_well_off_their_sites": 2, "over_the_lowest_form_eV": {"r²SCAN": 0.0}}], "formation_energy_eV": {"r²SCAN": 2.99, "PBEsol": 3.49, "RPBE": 2.56}, "main_hops": [{"hop": 1, "between_forms": ["A", "A"], "atoms_that_move_A": [["Ag", 1.16], ["Ag", 0.91], ["Ag", 0.91]], "Ag_at_the_top": {"neighbours_A": {"Ag": [2.49, 2.49, 2.55, 2.56, 2.65, 2.65, 3.02, 3.03]}, "next_atom_beyond_those_A": 3.53, "Voronoi_volume_A3": 15.6, "Bader_charge_e": -0.05}, "top_over_its_two_ends_eV": {"r²SCAN": [0.07, 0.07]}, "top_over_the_lowest_form_eV": {"r²SCAN": 0.07}}], "lowest_route_in_any_direction": {"hops_in_a_repeat": 2, "repeat_A": 4.11, "highest_hop": 1, "migration_barrier_eV": {"r²SCAN": 0.07, "PBEsol": 0.09, "RPBE": 0.07}}}], "at_the_boundary": [{"defect": "the Ag vacancy", "searched": {"PET-MAD": {"starts": 20, "forms": 4, "paths": 15}, "r²SCAN": {"forms": 4, "paths": 3, "further_tops_looked_at": 1}}, "forms": [{"form": "A", "emptiest_Ag_site_before_it_was_emptied": {"height_A": 1.37, "neighbours_A": {"Ag": [2.74, 2.86, 2.87, 2.87, 2.88, 2.88, 2.9, 2.9, 2.95, 2.97, 2.97]}, "next_atom_beyond_those_A": 3.99, "Voronoi_volume_A3": 17.8}, "nearest_atom_to_that_site_now_A": 2.52, "over_the_lowest_form_eV": {"r²SCAN": 0.0}}, {"form": "B", "emptiest_Ag_site_before_it_was_emptied": {"height_A": 3.82, "neighbours_A": {"Ag": [2.88, 2.88, 2.88, 2.89, 2.89, 2.89, 2.89, 2.9, 2.9, 2.92, 2.92, 2.93]}, "next_atom_beyond_those_A": 4.07, "Voronoi_volume_A3": 17.2}, "nearest_atom_to_that_site_now_A": 2.81, "over_the_lowest_form_eV": {"r²SCAN": 0.08}}, {"form": "C", "emptiest_Ag_site_before_it_was_emptied": {"height_A": 2.52, "neighbours_A": {"Ag": [2.86, 2.87, 2.87, 2.9, 2.9, 2.92, 2.92, 2.92, 2.92, 2.93, 2.94, 2.94]}, "next_atom_beyond_those_A": 4.07, "Voronoi_volume_A3": 17.4}, "nearest_atom_to_that_site_now_A": 2.77, "over_the_lowest_form_eV": {"r²SCAN": 0.12}}, {"form": "D", "emptiest_Ag_site_before_it_was_emptied": {"height_A": 0.0, "neighbours_A": {"Ag": [2.9, 2.9, 2.94, 2.94, 2.94, 2.94, 2.95, 2.95, 2.97, 2.97, 2.97, 2.97]}, "next_atom_beyond_those_A": 4.14, "Voronoi_volume_A3": 18.3}, "nearest_atom_to_that_site_now_A": 2.86, "over_the_lowest_form_eV": {"r²SCAN": 0.21}}], "main_hops": [{"hop": 1, "between_forms": ["A", "A"], "atoms_that_move_A": [["Ag", 2.8]], "Ag_at_the_top": {"height_A": 1.13, "neighbours_A": {"Ag": [2.72, 2.74, 2.75, 2.79, 2.82, 3.04, 3.09, 3.16, 3.21]}, "next_atom_beyond_those_A": 3.83, "Voronoi_volume_A3": 21.3, "Bader_charge_e": 0.01}, "top_over_its_two_ends_eV": {"r²SCAN": [0.19, 0.19]}, "top_over_the_lowest_form_eV": {"r²SCAN": 0.19}}, {"hop": 2, "between_forms": ["A", "C"], "atoms_that_move_A": [["Ag", 2.72]], "Ag_at_the_top": {"height_A": 1.86, "neighbours_A": {"Ag": [2.71, 2.71, 2.72, 2.72, 3.1, 3.11, 3.16, 3.16, 3.18]}, "next_atom_beyond_those_A": 3.78, "Voronoi_volume_A3": 21.5, "Bader_charge_e": 0.02}, "top_over_its_two_ends_eV": {"r²SCAN": [0.49, 0.36]}, "top_over_the_lowest_form_eV": {"r²SCAN": 0.49}}, {"hop": 3, "between_forms": ["A", "C"], "atoms_that_move_A": [["Ag", 2.78]], "Ag_at_the_top": {"height_A": 1.84, "neighbours_A": {"Ag": [2.69, 2.69, 2.7, 2.71, 3.04, 3.2, 3.2, 3.24]}, "next_atom_beyond_those_A": 3.68, "Voronoi_volume_A3": 21.9, "Bader_charge_e": 0.03}, "top_over_its_two_ends_eV": {"r²SCAN": [0.56, 0.43]}, "top_over_the_lowest_form_eV": {"r²SCAN": 0.56}}], "lowest_route_along_[1-10]": {"hops_in_a_repeat": 1, "repeat_A": {"[1-10]": 2.9, "[33-2]": 0.0}, "highest_hop": 1, "migration_barrier_eV": {"r²SCAN": 0.19, "PBEsol": 0.23, "RPBE": 0.17}}, "lowest_route_along_[33-2]": {"hops_in_a_repeat": 2, "repeat_A": {"[1-10]": 1.45, "[33-2]": 4.81}, "highest_hop": 3, "migration_barrier_eV": {"r²SCAN": 0.56, "PBEsol": 0.66, "RPBE": 0.5}}}, {"defect": "the Ag interstitial", "searched": {"PET-MAD": {"starts": 53, "forms": 3, "paths": 24}, "r²SCAN": {"forms": 3, "paths": 3}}, "forms": [{"form": "A", "Ag_atom_farthest_off_a_site": {"height_A": 0.01, "neighbours_A": {"Ag": [2.58, 2.58, 2.58, 2.58, 2.58, 2.58, 2.81, 2.82, 3.09]}, "next_atom_beyond_those_A": 4.08, "Voronoi_volume_A3": 14.8, "from_the_nearest_Ag_site_A": 2.17, "Bader_charge_e": -0.08}, "host_atoms_well_off_their_sites": 1, "over_the_lowest_form_eV": {"r²SCAN": 0.0}}, {"form": "B", "Ag_atom_farthest_off_a_site": {"height_A": 4.39, "neighbours_A": {"Ag": [2.47, 2.56, 2.59, 2.62, 2.63, 2.77, 2.94, 3.0, 3.05]}, "next_atom_beyond_those_A": 3.35, "Voronoi_volume_A3": 15.8, "from_the_nearest_Ag_site_A": 1.31, "Bader_charge_e": -0.05}, "host_atoms_well_off_their_sites": 2, "over_the_lowest_form_eV": {"r²SCAN": 1.1}}, {"form": "C", "Ag_atom_farthest_off_a_site": {"height_A": 3.6, "neighbours_A": {"Ag": [2.46, 2.53, 2.57, 2.6, 2.66, 2.78, 2.84, 2.96]}, "next_atom_beyond_those_A": 3.29, "Voronoi_volume_A3": 15.7, "from_the_nearest_Ag_site_A": 1.45, "Bader_charge_e": -0.05}, "host_atoms_well_off_their_sites": 2, "over_the_lowest_form_eV": {"r²SCAN": 1.13}}], "main_hops": [{"hop": 1, "between_forms": ["A", "A"], "atoms_that_move_A": [["Ag", 2.27], ["Ag", 2.27]], "Ag_at_the_top": {"height_A": 0.91, "neighbours_A": {"Ag": [2.5, 2.5, 2.71, 2.78, 2.78, 2.82, 2.84, 2.9, 2.92]}, "next_atom_beyond_those_A": 3.28, "Voronoi_volume_A3": 16.4, "Bader_charge_e": -0.03}, "top_over_its_two_ends_eV": {"r²SCAN": [0.35, 0.35]}, "top_over_the_lowest_form_eV": {"r²SCAN": 0.35}}, {"hop": 2, "between_forms": ["A", "A"], "atoms_that_move_A": [["Ag", 2.83], ["Ag", 2.26]], "Ag_at_the_top": {"height_A": 0.11, "neighbours_A": {"Ag": [2.53, 2.56, 2.57, 2.57, 2.6]}, "next_atom_beyond_those_A": 3.1, "Voronoi_volume_A3": 17.4, "Bader_charge_e": -0.01}, "top_over_its_two_ends_eV": {"r²SCAN": [0.62, 0.62]}, "top_over_the_lowest_form_eV": {"r²SCAN": 0.62}}], "lowest_route_along_[1-10]": {"hops_in_a_repeat": 1, "repeat_A": {"[1-10]": 2.9, "[33-2]": 0.0}, "highest_hop": 1, "migration_barrier_eV": {"r²SCAN": 0.35, "PBEsol": 0.38, "RPBE": 0.3}}, "lowest_route_along_[33-2]": {"hops_in_a_repeat": 1, "repeat_A": {"[1-10]": 1.45, "[33-2]": 4.81}, "highest_hop": 2, "migration_barrier_eV": {"r²SCAN": 0.62, "PBEsol": 0.71, "RPBE": 0.56}}}], "result": {"in the perfect crystal": {"carried_in_r²SCAN_by": "the Ag vacancy", "activation_energy_eV": {"r²SCAN": 1.45, "PBEsol": 1.72, "RPBE": 1.18}}, "along [1-10]": {"carried_in_r²SCAN_by": "the Ag vacancy", "activation_energy_eV": {"r²SCAN": 0.96, "PBEsol": 1.12, "RPBE": 0.75}}, "along [33-2]": {"carried_in_r²SCAN_by": "the Ag vacancy", "activation_energy_eV": {"r²SCAN": 1.33, "PBEsol": 1.55, "RPBE": 1.08}}, "easiest_direction_less_the_perfect_crystal_eV": {"r²SCAN": -0.48, "PBEsol": -0.6, "RPBE": -0.43}, "agreement": "The methods agree on the sign. In r²SCAN, PBEsol and RPBE the activation energy is lower along the boundary. They span 0.17 eV, or 28% of the largest.", "log10_rates": {"about": "The common logarithm of (kT/h) exp(−E/kT), per second, with that activation energy as E. The prefactor is assumed, and entropies and correlation are left out, so it may be off by a few powers of ten.", "at_100_C": {"easiest direction": {"r²SCAN": -0.1, "PBEsol": -2.2, "RPBE": 2.8, "spread": 5.0}, "perfect crystal": {"r²SCAN": -6.7, "PBEsol": -10.3, "RPBE": -3.0, "spread": 7.3}}, "at_400_C": {"easiest direction": {"r²SCAN": 6.0, "PBEsol": 4.8, "RPBE": 7.5, "spread": 2.7}, "perfect crystal": {"r²SCAN": 2.3, "PBEsol": 0.3, "RPBE": 4.3, "spread": 4.0}}}}, "structures": {"of": "the Ag vacancy, at the boundary, relaxed in r²SCAN", "cell_A": [[7.2568, 4.8136, 0.0], [-7.2568, 4.8136, 0.0], [0.0, 0.0, 27.5464]], "boundary_at_z_A": 13.77, "symbols": "Ag Ag Ag Ag Ag Ag Ag Ag Ag Ag Ag Ag Ag Ag Ag Ag Ag Ag Ag Ag Ag Ag Ag Ag Ag Ag Ag Ag Ag Ag Ag Ag Ag Ag Ag Ag Ag Ag Ag Ag Ag Ag Ag Ag Ag Ag Ag Ag Ag Ag Ag Ag Ag Ag Ag Ag Ag Ag Ag Ag Ag Ag Ag Ag Ag Ag Ag Ag Ag Ag Ag Ag Ag Ag Ag Ag Ag Ag Ag Ag Ag Ag Ag Ag Ag Ag Ag Ag Ag Ag Ag Ag Ag Ag Ag Ag Ag Ag Ag Ag Ag Ag Ag Ag Ag Ag Ag Ag Ag", "lowest_form_A": [[-0.73, 7.23, 0.0], [-2.18, 5.03, 1.37], [-2.18, 5.03, 26.18], [2.18, 7.23, 0.0], [0.73, 5.03, 1.37], [0.73, 5.03, 26.18], [3.63, 2.42, 0.0], [2.18, 0.22, 1.37], [2.18, 0.22, 26.18], [5.08, 7.23, 0.0], [3.63, 5.03, 1.37], [3.63, 5.03, 26.18], [7.98, 7.23, 0.0], [6.53, 5.03, 1.37], [6.53, 5.03, 26.18], [-2.18, 7.65, 2.53], [-3.63, 5.47, 3.83], [-0.73, 8.08, 5.03], [-2.18, 5.9, 6.3], [-2.18, 8.52, 7.52], [-3.63, 6.34, 8.79], [-0.75, 8.96, 10.01], [-2.18, 6.82, 11.3], [-3.64, 7.17, 13.76], [-2.18, 9.4, 14.92], [-2.18, 6.8, 16.25], [-0.74, 8.96, 17.54], [-3.63, 6.35, 18.76], [-2.18, 8.53, 20.02], [-2.18, 5.9, 21.25], [-0.73, 8.08, 22.52], [-3.63, 5.47, 23.72], [-2.18, 7.65, 25.02], [0.72, 7.65, 2.53], [-0.73, 5.47, 3.83], [2.18, 8.08, 5.03], [0.73, 5.9, 6.3], [0.72, 8.52, 7.51], [-0.72, 6.34, 8.79], [2.16, 8.95, 9.97], [0.74, 6.76, 11.27], [0.68, 9.38, 12.41], [-0.72, 7.17, 13.76], [0.72, 9.38, 15.13], [0.73, 6.77, 16.29], [2.17, 8.95, 17.58], [-0.73, 6.35, 18.76], [0.72, 8.52, 20.03], [0.73, 5.9, 21.25], [2.17, 8.08, 22.52], [-0.72, 5.47, 23.72], [0.72, 7.65, 25.02], [2.18, 2.84, 2.53], [0.73, 0.65, 3.82], [3.63, 3.27, 5.03], [2.18, 1.09, 6.3], [2.18, 3.7, 7.51], [0.72, 1.52, 8.78], [3.66, 4.14, 10.01], [2.17, 1.95, 11.27], [2.23, 4.57, 12.41], [0.72, 2.37, 13.77], [2.18, 4.57, 15.14], [2.17, 1.96, 16.29], [3.64, 4.15, 17.54], [0.72, 1.52, 18.77], [2.18, 3.71, 20.03], [2.18, 1.09, 21.25], [3.63, 3.27, 22.52], [0.73, 0.65, 23.72], [2.18, 2.83, 25.02], [3.63, 7.65, 2.53], [2.18, 5.47, 3.82], [5.08, 8.09, 5.03], [3.63, 5.9, 6.29], [3.63, 8.52, 7.51], [2.19, 6.33, 8.78], [5.08, 8.95, 9.97], [3.65, 6.75, 11.27], [3.63, 9.39, 12.4], [2.19, 7.18, 13.76], [3.62, 9.39, 15.15], [3.64, 6.76, 16.26], [5.08, 8.96, 17.58], [2.18, 6.33, 18.77], [3.63, 8.52, 20.04], [3.63, 5.9, 21.26], [5.08, 8.09, 22.52], [2.18, 5.47, 23.72], [3.63, 7.65, 25.02], [6.53, 7.65, 2.53], [5.08, 5.46, 3.82], [7.98, 8.08, 5.03], [6.53, 5.9, 6.29], [6.53, 8.52, 7.51], [5.08, 6.33, 8.77], [8.0, 8.95, 9.97], [6.51, 6.75, 11.27], [6.54, 9.39, 12.4], [5.08, 7.22, 13.76], [6.53, 9.39, 15.15], [6.52, 6.76, 16.26], [7.98, 8.95, 17.58], [5.08, 6.35, 18.77], [6.53, 8.53, 20.04], [6.53, 5.9, 21.26], [7.98, 8.08, 22.52], [5.08, 5.47, 23.72], [6.53, 7.65, 25.02]], "top_of_the_easiest_route_A": [[-0.73, 7.23, 0.0], [-2.18, 5.03, 1.37], [-2.18, 5.03, 26.18], [2.18, 7.23, 0.0], [0.73, 5.03, 1.37], [0.73, 5.03, 26.18], [3.63, 2.42, 0.0], [2.18, 0.22, 1.37], [2.18, 0.22, 26.18], [5.08, 7.23, 0.0], [3.63, 5.03, 1.37], [3.63, 5.03, 26.18], [7.98, 7.23, 0.0], [6.53, 5.03, 1.37], [6.53, 5.03, 26.18], [-2.18, 7.66, 2.52], [-3.62, 5.48, 3.82], [-0.73, 8.11, 5.02], [-2.18, 5.94, 6.3], [-2.19, 8.56, 7.49], [-3.63, 6.39, 8.79], [-0.73, 9.02, 9.93], [-2.17, 6.9, 11.34], [-3.66, 7.14, 13.77], [-2.2, 9.31, 15.01], [-2.19, 6.71, 16.3], [-0.72, 8.89, 17.52], [-3.63, 6.29, 18.77], [-2.17, 8.48, 20.02], [-2.17, 5.87, 21.25], [-0.72, 8.06, 22.51], [-3.63, 5.45, 23.72], [-2.17, 7.64, 25.02], [0.72, 7.66, 2.52], [-0.73, 5.48, 3.83], [2.17, 8.11, 5.02], [0.72, 5.94, 6.3], [0.73, 8.56, 7.49], [-0.73, 6.4, 8.8], [2.13, 9.01, 10.0], [0.71, 6.9, 11.34], [-0.67, 9.43, 12.64], [-0.72, 6.98, 13.88], [0.77, 9.31, 15.03], [0.75, 6.7, 16.3], [2.18, 8.9, 17.55], [-0.72, 6.29, 18.77], [0.73, 8.48, 20.02], [0.73, 5.87, 21.25], [2.18, 8.06, 22.52], [-0.72, 5.45, 23.72], [0.73, 7.64, 25.02], [2.17, 2.84, 2.53], [0.73, 0.67, 3.82], [3.63, 3.3, 5.02], [2.18, 1.13, 6.28], [2.18, 3.76, 7.5], [0.74, 1.57, 8.74], [3.66, 4.19, 10.0], [2.17, 1.96, 11.26], [2.2, 4.58, 12.4], [0.71, 2.3, 13.71], [2.17, 4.5, 15.13], [2.16, 1.89, 16.26], [3.64, 4.09, 17.54], [0.72, 1.47, 18.77], [2.19, 3.67, 20.03], [2.18, 1.05, 21.25], [3.63, 3.24, 22.52], [0.73, 0.63, 23.72], [2.18, 2.83, 25.02], [3.63, 7.66, 2.53], [2.17, 5.48, 3.82], [5.08, 8.11, 5.03], [3.62, 5.94, 6.28], [3.62, 8.57, 7.51], [2.17, 6.39, 8.79], [5.04, 9.03, 9.96], [3.63, 6.78, 11.26], [3.6, 9.39, 12.4], [2.21, 7.14, 13.78], [3.66, 9.31, 15.13], [3.65, 6.7, 16.26], [5.09, 8.88, 17.59], [2.19, 6.29, 18.77], [3.63, 8.48, 20.04], [3.64, 5.87, 21.25], [5.08, 8.06, 22.52], [2.18, 5.45, 23.72], [3.63, 7.64, 25.02], [6.53, 7.66, 2.53], [5.08, 5.48, 3.82], [7.98, 8.11, 5.03], [6.53, 5.93, 6.28], [6.53, 8.57, 7.52], [5.06, 6.38, 8.74], [8.01, 9.03, 9.96], [6.53, 6.88, 11.14], [6.53, 9.4, 12.39], [5.1, 7.1, 13.7], [6.54, 9.27, 15.16], [6.54, 6.66, 16.25], [7.99, 8.88, 17.59], [5.09, 6.28, 18.77], [6.54, 8.48, 20.05], [6.54, 5.86, 21.26], [7.99, 8.06, 22.52], [5.08, 5.45, 23.72], [6.53, 7.64, 25.02]]}, "notes_on_the_results": {"doubts": ["For the Ag interstitial, at the boundary: in this narrow cell it can travel through its periodic image, by a closed row of displaced atoms or by leaving a part of itself behind, which is no lone defect's route. Such forms, and the hops whose proposed paths do so, were set aside. "]}, "run_times": ["search for forms and paths on the learned potential PET-MAD, 3 runs (109 to 111 atoms): 25 to 1,241 s each on 16 vCPUs (AMD EPYC, Intel Xeon).", "r²SCAN relaxations of forms, paths and saddles in the DFT code, 18 runs (107 to 111 atoms): 90 to 6,260 s each on 8 vCPUs (AMD EPYC, AMD EPYC 9755, Intel Xeon).", "search for forms and paths on the learned potential PET-MAD, 13 runs (107 to 111 atoms): 2 to 2,481 s each on 8 vCPUs (AMD EPYC, Intel Xeon).", "r²SCAN single point, with a search for lower electronic states, in the DFT code, 13 runs (109 to 111 atoms): 32 to 43 s each on one H100.", "PBEsol stresses of the perfect crystal, for its lattice, in the DFT code (1 atoms): 7 s on 16 vCPUs (AMD EPYC).", "PBEsol single point, with a search for lower electronic states, in the DFT code, 7 runs (109 to 111 atoms): 17 to 27 s each on one H100.", "RPBE stresses of the perfect crystal, for its lattice, in the DFT code (1 atoms): 5 s on 16 vCPUs (AMD EPYC).", "RPBE single point, with a search for lower electronic states, in the DFT code, 7 runs (109 to 111 atoms): 17 to 29 s each on one H100.", "r²SCAN single point, with a search for lower electronic states, in the DFT code, 2 runs (107 atoms): 28 to 33 s each on one H200.", "PBEsol single point, with a search for lower electronic states, in the DFT code, 4 runs (107 to 109 atoms): 16 to 22 s each on one H200.", "RPBE single point, with a search for lower electronic states, in the DFT code, 4 runs (107 to 109 atoms): 10 to 18 s each on one H200.", "r²SCAN single point, with a search for lower electronic states, in the DFT code, 3 runs (108 to 109 atoms): 186 to 476 s each on 16 vCPUs (AMD EPYC, Intel Xeon).", "PBEsol single point, with a search for lower electronic states, in the DFT code (108 atoms): 62 s on 16 vCPUs (AMD EPYC).", "RPBE single point, with a search for lower electronic states, in the DFT code (108 atoms): 65 s on 16 vCPUs (AMD EPYC)."]}